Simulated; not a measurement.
{"property": "how strain changes a point defect's energies", "host": "wurtzite ZnO", "formula": "ZnO", "defect": "Si on a site of Zn paired with Sn on a site of Zn", "symbol": "Si_Zn–Sn_Zn", "method": "Plane-wave PAW DFT, in a supercell of 140 sites with one k-point away from Γ, Gaussian smearing of 0.01 eV and no symmetry, at 0 K and without vibrations, dispersion or spin–orbit coupling. Each charge starts from its own lowest site, structure and spin, which a search of many sites, rebonded shapes and random moves had found in r²SCAN and HSE06, without strain and with an older build. HSE06 relaxed the atoms to 0.005 eV/Å without strain, and to 0.01 at each strain of the series. DD-r²SCAN and r²SCAN each moved the atoms again, without strain. Each method has its own lattice and elastic constants, and its cutoff's middle is 510 eV in HSE06, 570 eV in DD-r²SCAN and 570 eV in r²SCAN. DD-r²SCAN is a dielectric-dependent global hybrid on r²SCAN, whose 23.1% of exact exchange is the inverse of r²SCAN's optical permittivity. Each relaxed cell was searched for lower electronic states. A strained one starts from the unstrained structure and magnetic order, so another form may come lower under strain. Dipoles come from the stress less the perfect supercell's, averaged over the defect's own symmetry. Charged formation energies have Kumagai and Oba's correction, with r²SCAN's static permittivity and its slope in the strain. Their dipoles take the band edge's own slope, in place of the program's estimated offset.", "known_error": "Against measurements, and as a share of their mean size, HSE06 missed the volumes of 12 dopants in Si, Ge, GaAs and diamond by 20% on average, the pressure shifts of 16 levels in Si, Ge, GaAs and InP by 19%, and the traceless dipoles of 6 defects in Si and diamond by 26%, with every clear sign right. Most of those levels' shifts are largely the band's own. No other host was checked, and so no oxide or nitride.", "definitions": "Strain and stress are positive in tension. The conventional cell's a lies along x and its b in the plane of x and y, and tensors are listed as xx, yy, zz, yz, xz and xy. The elastic dipole is minus the formation energy's slope in the strain, with the atoms' chemical potentials fixed. The relaxation volume is that energy's slope in the pressure, where 1 Å³ is 6.24 meV/GPa. It's the crystal's change of volume at a fixed number of sites. An atom's listed neighbours are only its nearest, and may leave out bonds that are over about a tenth longer. A charged defect's values depend on where its electrons go, and have the Fermi level tied to the valence band's top unless they name the conduction band. Where a strain splits either edge, dipoles and slopes take its mean, while the series takes the highest valence state and the lowest conduction one. Under biaxial strain the crystal is a film on the named plane with a free face, and under uniaxial stress a bar along the named direction with free sides, both by linear elasticity. Slopes are for the printed orientation under each equivalent plane or direction. The series takes at each sign the one that lowers the energy most, as if the defect could turn. The values hold only for the printed form and its copies under the host's symmetry. Any form on an unlike site or along an unlike bond (basal instead of along c, or the reverse) wasn't strained, though it can lie close in energy and have slopes of the other sign.", "notes": ["By the search it can also take the charge +4, at which it wasn't strained."], "host_crystal": {"space_group": "P6_3mc", "a_b_c_Å": {"HSE06": [3.249, 3.249, 5.221], "DD-r²SCAN": [3.226, 3.226, 5.176], "r²SCAN": [3.236, 3.236, 5.211]}, "volume_per_atom_Å3": {"HSE06": 11.94, "DD-r²SCAN": 11.66, "r²SCAN": 11.81}, "bulk_modulus_GPa": {"HSE06": 145, "DD-r²SCAN": 158, "r²SCAN": 150}, "elastic_constants_in_HSE06_GPa": {"C11": 213, "C12": 121, "C13": 105, "C33": 219, "C44": 43, "C66": 46}, "band_gap_eV": {"HSE06": 2.52, "DD-r²SCAN": 3.41, "r²SCAN": 1.26}, "gap_under_pressure_meV_per_GPa": {"HSE06": 16.1, "DD-r²SCAN": 15.4, "r²SCAN": 10.3}, "dipole_to_add_per_unit_charge_for_the_conduction_band_in_HSE06_eV": [1.6, 1.6, 3.6, 0.0, 0.0, 0.0]}, "states": [{"charge": 2, "net_spin_μB": 0, "structure_in_HSE06": {"point_group_within_0.1_Å": "m", "in_words": "One Sn has 3 O at 2.10 Å, and lies 0.21 Å from a site of Zn, which in the perfect crystal has 4 neighbours at a mean 1.98 Å. One Si has 4 O at 1.62 to 1.67 Å, and lies 0.22 Å from a site of Zn, which in the perfect crystal has 4 neighbours at a mean 1.98 Å. The host's other largest moves are O by 0.77 Å and O by 0.43 Å.", "nearest_atoms_Å": ["Si 0.81 0.47 -1.44", "Sn -0.81 -0.47 1.44", "O 1.13 0.66 0.13", "O 2.10 -0.40 -2.01", "O 0.70 2.03 -2.01", "O -0.60 -0.34 -1.80", "O -1.01 -2.43 0.70", "O -2.60 0.34 0.71", "O -1.08 -0.62 3.53"]}, "Bader_charges_and_volumes_in_HSE06": "Sn +1.50 e and 18.2 Å³; Si +3.28 e and 2.9 Å³; the perfect host's O -1.31 e and 13.4 Å³; the perfect host's Zn +1.31 e and 10.4 Å³", "elastic_dipole_eV": {"HSE06": [9.9, 8.1, 11.0, -1.8, -3.2, 1.6], "DD-r²SCAN": [10.2, 8.1, 11.4, -1.9, -3.4, 1.8], "r²SCAN": [10.8, 9.1, 12.2, -1.7, -2.9, 1.5]}, "relaxation_volume_Å3": {"HSE06": 10.7, "DD-r²SCAN": 10.1, "r²SCAN": 11.4}, "relaxation_volume_with_the_Fermi_level_at_the_conduction_band_Å3": {"HSE06": 15.9, "DD-r²SCAN": 15.0, "r²SCAN": 14.7}, "slopes_of_the_formation_energy": {"meV_per_%_of_biaxial_strain": {"(0 0 1)": {"HSE06": -75, "DD-r²SCAN": -66, "r²SCAN": -76}}, "meV_per_%_of_strain_under_uniaxial_stress": {"[1 0 0], [1 1 0]": {"HSE06": -35, "DD-r²SCAN": -33, "r²SCAN": -32}, "[0 1 0]": {"HSE06": 6, "DD-r²SCAN": 11, "r²SCAN": 5}}}}], "agreement_of_the_methods": "Each of the defect's volumes and slopes has 3 methods. Of the 5 that aren't close to zero, they agree on every sign, and their range is a median 12% of the largest size.", "series_in_HSE06": {"hydrostatic_pressure": {"volume_change_%": [-1.5, 0.0, 1.5], "pressure_GPa": [2.25, 0.0, -2.1], "band_gap_eV": [2.559, 2.524, 2.489], "charge_+2": {"change_in_formation_energy_meV": [144, 0, -146], "the_same_at_the_conduction_band_meV": [213, 0, -216], "mean_distance_from_Sn_to_its_3_nearest_O_Å": [2.091, 2.1, 2.109], "mean_distance_from_Si_to_its_4_nearest_O_Å": [1.649, 1.653, 1.656]}}, "biaxial_strain_on_(0 0 1)": {"strain_%": [-2.0, -1.0, 0.0, 1.0, 2.0], "stress_GPa": [-4.88, -2.39, 0.0, 2.27, 4.43], "volume_change_per_unit_strain": 1.04, "band_gap_eV": [2.508, 2.519, 2.524, 2.523, 2.516], "rise_of_the_valence_top_beyond_its_mean_slope_meV": [2, 1, 0, 1, 3], "charge_+2": {"change_in_formation_energy_meV": [116, 68, 0, -85, -189], "the_same_at_the_conduction_band_meV": [84, 58, 0, -87, -205], "mean_distance_from_Sn_to_its_3_nearest_O_Å": [2.088, 2.094, 2.1, 2.106, 2.114], "mean_distance_from_Si_to_its_4_nearest_O_Å": [1.645, 1.649, 1.653, 1.656, 1.66]}}, "uniaxial_stress_along_[1 0 0]_unless_another_is_named": {"strain_%": [-1.0, 0.0, 1.0], "stress_GPa": [-1.33, 0.0, 1.3], "volume_change_per_unit_strain": 0.29, "band_gap_eV": [2.506, 2.524, 2.507], "rise_of_the_valence_top_beyond_its_mean_slope_meV": [17, 0, 16], "charge_+2": {"direction": ["[0 1 0]", null, "[1 0 0]"], "change_in_formation_energy_meV": [27, 0, -5], "the_same_at_the_conduction_band_meV": [-9, 0, -39], "mean_distance_from_Sn_to_its_3_nearest_O_Å": [2.097, 2.1, 2.101], "mean_distance_from_Si_to_its_4_nearest_O_Å": [1.652, 1.653, 1.654]}}}, "run_times": ["HSE06 relaxation and search for lower states of the perfect supercell, in the DFT code (140 atoms): 24 s on one H200.", "HSE06 relaxation and search for lower states, in the DFT code (140 atoms): 34 s on one H100.", "HSE06 relaxations and searches for lower states under strain of the perfect supercell, in the DFT code (140 atoms): 40 s on one H100.", "HSE06 relaxations and searches for lower states under strain of the perfect supercell, in the DFT code, 2 runs (140 atoms): 40 to 72 s each on one H200.", "HSE06 relaxations and searches for lower states under strain of the perfect supercell, in the DFT code (140 atoms): 3,329 s on 16 vCPUs (Intel Xeon).", "HSE06 relaxations and searches for lower states under strain, in the DFT code (140 atoms): 168 s on one H100.", "DD-r²SCAN relaxation and search for lower states of the perfect supercell, in the DFT code (140 atoms): 31 s on one H200.", "DD-r²SCAN relaxation and search for lower states, in the DFT code (140 atoms): 37 s on one H100.", "r²SCAN relaxation and search for lower states of the perfect supercell, in the DFT code (140 atoms): 112 s on 8 vCPUs (AMD EPYC).", "r²SCAN relaxation and search for lower states, in the DFT code (140 atoms): 190 s on 8 vCPUs (AMD EPYC 9755)."]}